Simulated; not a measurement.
{"formula": "Fr2CdZn3F12", "space_group": "R-3m", "property": "plasma frequency and Fermi velocity", "method": {"name": "r²SCAN", "program": "The DFT code and BoltzTraP2 26.3.1", "known_error": "In our tests on 28 metals, its plasma frequencies missed the measured ones by 13% in the median and were mostly too high, most of all in the magnets Fe and FeSn, at 1.7 and 2.6 times the measured."}, "notes": ["BoltzTraP2 interpolated the bands from 580 irreducible k-points. The sums over the Fermi surface are at 300 K, without spin–orbit coupling. The plasma frequency is Drude's, unscreened. All electrons are taken to have one mean free path λ, which isn't calculated. Correlations that make electrons heavier are left out.", "These are the figures of the magnetic order that is given, and can change much with that order.", "The remaining notes are on the crystal's structure and ground state.", "Nearly all the compounds of Fr from which the hull is built are copies of like elements' compounds, so a missing competing phase is likelier than usual.", "Without a U, r²SCAN can turn an insulating oxide or halide with moments into a metal.", "r²SCAN can give a metal moments that are too large, or that the real one lacks, and can choose the wrong order."], "caution": "The crystal's structure or ground state is in some doubt; see the notes after the results.", "structure": {"cell": {"a": 7.427, "c": 18.409}, "sites": [["Fr", "6c", 0, 0, 0.3833], ["Cd", "3a", 0, 0, 0], ["Zn", "9d", 0.5, 0, 0.5], ["F", "18h", 0.1278, 0.8722, 0.1786], ["F", "18h", 0.1449, 0.8551, 0.9374]], "relaxed_in": "r²SCAN", "starting_structure": "a guess, made by putting other elements into another crystal's structure, with its cell estimated from like compounds, by learned potentials and a fit to DFT's volumes"}, "values": {"plasma_frequency_eV": 1.52, "rms_fermi_velocity_1e5_m_per_s": 2.52, "resistivity_times_mean_free_path_1e-16_ohm_m2": 58.6, "lowest_plasma_frequency_eV": 1.24, "highest_plasma_frequency_eV": 1.64, "resistivity_times_mean_free_path_along_best_axis_1e-16_ohm_m2": 53.8, "resistivity_times_mean_free_path_along_worst_axis_1e-16_ohm_m2": 71.5, "spin_polarisation_of_current_percent": -100}, "ground_state": {"method": "r²SCAN", "program": "dft", "energy_above_hull_meV_per_atom": 0, "magnetic_order": "ferromagnetic", "kind_of_order_is_decided_in_this_method": false}, "notes_on_the_results": {"notes": ["The plasma frequency is 1.64 eV in the ab plane and 1.24 along c, with a root mean square of 1.52.", "The resistivity times λ is 53.8 × 10⁻¹⁶ Ω m² in the ab plane and 71.5 along c, with a harmonic mean of 58.6.", "The mean plasma frequency is 0.06 eV for the majority spin and 1.51 eV for the minority spin, which add in squares. In these sums the two spins have 0.00 and 0.22 states per eV and atom. With one relaxation time, the current's spin polarisation is 100%, in favour of the minority spin.", "The remaining notes are on the crystal's structure and ground state.", "The magnetic order is undecided, since the lowest states are too close to rank with confidence.", "The ground state's Fermi level lies about 0.6 eV below a gap of about 4.9 eV, with 2 holes between them for every 18 atoms."]}, "run_times": {"this_property": ["r²SCAN single point with band energies, 8 runs (18 atoms, 400 k-points, spin-polarised): from 52 s (bands at 40 k-points) to 2.7 min (bands at 290 k-points) on 16 vCPUs, summing to 14 min.", "BoltzTraP2, band interpolation and Boltzmann transport, 4 runs (18 atoms, 8 bands): from 4 s (40 irreducible k-points) to 8 s (580 irreducible k-points) on 4 vCPUs (Intel Xeon), summing to 22 s.", "Together these used 3.6 vCPU-hours."]}}